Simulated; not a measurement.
{"formula": "Y3Mo2N6", "space_group": "I4/mmm", "property": "Bader charges", "method": {"name": "r²SCAN, with Bader's analysis of the density", "program": "our DFT code", "known_error": "In our tests on over 100 crystals, our DFT code's and VASP's mean charges of an element differed by 0.01 e in the median, and by about 0.3 e at most, in perchlorates, where our DFT code's match a calculation with all the electrons."}, "notes": ["A Bader charge is not an oxidation state: in a salt it's usually smaller, and in an alloy it also counts how the atoms share the space.", "Our own script averages the atoms' charges, and gives any maximum of the density on a bond between two like atoms of a non-metal or metalloid to those atoms.", "Electrons between the atoms, as in an electride, count as an atom's unless the density has a maximum there."], "values": {"mean_charges_e": {"Y": 2.02, "Mo": 1.91, "N": -1.65}, "mean_basin_volumes_Å3": {"Y": 13.3, "Mo": 11.3, "N": 13.5}}, "structure": {"cell": {"a": 3.923, "c": 18.696}, "sites": [["Y", "2a", 0, 0, 0], ["Y", "4e", 0, 0, 0.1803], ["Mo", "4e", 0, 0, 0.4031], ["N", "4e", 0, 0, 0.2994], ["N", "8g", 0, 0.5, 0.0846]], "relaxed_in": "r²SCAN", "starting_structure": "a guess, made by putting other elements into a structure that a learned potential had relaxed, and scaling its cell"}, "ground_state": {"method": "r²SCAN", "program": "our DFT code", "energy_above_hull_meV_per_atom": 127, "magnetic_order": "none"}, "run_times": {"this_property": ["Our DFT code, r²SCAN single point with Bader charges (11 atoms, 675 k-points): 19 s on 4 vCPUs (AMD EPYC)."]}}